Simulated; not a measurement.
{"formula": "K5V2S6", "space_group": "C2/c", "property": "Bader charges", "method": {"name": "r²SCAN+rVV10, with Bader's analysis of the density", "program": "our DFT code", "known_error": "In our tests on over 100 crystals, our DFT code's and VASP's mean charges of an element differed by 0.01 e in the median, and by about 0.3 e at most, in perchlorates, where our DFT code's match a calculation with all the electrons."}, "notes": ["Sites are numbered by element in the order of the structure's list, and are given only where an element's atoms differ by 0.05 e or more.", "A range is over the atoms of one site, which the magnetic order or its distortion makes unlike.", "A Bader charge is not an oxidation state: in a salt it's usually smaller, and in an alloy it also counts how the atoms share the space.", "Our own script averages the atoms' charges, and gives any maximum of the density on a bond between two like atoms of a non-metal or metalloid to those atoms.", "The remaining notes are on the crystal's structure and ground state.", "Without a U, the gap in r²SCAN+rVV10 of a compound with moments on an open d shell can be several times too narrow.", "r²SCAN+rVV10 can choose the wrong magnetic order, or give one to a crystal that really has none."], "caution": "The crystal's structure or ground state is in some doubt; see the notes after the results.", "values": {"mean_charges_e": {"K": 0.82, "V": 1.46, "S": -1.17}, "charges_of_unlike_sites_e": {"S1": {"from": -1.22, "to": -1.13}, "S2": {"from": -1.26, "to": -1.18}, "S3": -1.12}, "mean_basin_volumes_Å3": {"K": 22.5, "V": 10.8, "S": 38.5}}, "structure": {"cell": {"a": 12.262, "b": 7.712, "c": 16.247, "beta": 102.37}, "sites": [["K", "4e", 0, 0.1239, 0.25], ["K", "8f", 0.0626, 0.2412, 0.9987], ["K", "8f", 0.1602, 0.4044, 0.726], ["V", "8f", 0.2287, 0.3556, 0.4319], ["S", "8f", 0.0611, 0.4483, 0.3736], ["S", "8f", 0.1441, 0.0494, 0.636], ["S", "8f", 0.2245, 0.0619, 0.432]], "relaxed_in": "r²SCAN+rVV10", "starting_structure": "a guess, made by putting other elements into another crystal's structure, and relaxing or resizing it with learned potentials"}, "ground_state": {"method": "r²SCAN+rVV10", "program": "our DFT code", "energy_above_hull_meV_per_atom": 7, "magnetic_order": "ferrimagnetic", "kind_of_order_is_decided_in_this_method": false}, "notes_on_the_results": {"notes": ["The basins leave out 3% of the cell, where the density is under 0.001 electrons per bohr³.", "The remaining notes are on the crystal's structure and ground state.", "The magnetic order is undecided, since a last start reached a state below the one that is given, and no other orders were tried there.", "Relaxed from the opposed order's symmetrised structure and larger moments, the crystal reaches a state with parallel spins that lies 30 meV per magnetic atom below the state that is given, with a gap of about 0.5 eV. That shifts atoms by up to 0.08 Å, and the gain includes any tilts or other moves that come with it. So it would distort, and the values are the undistorted crystal's.", "In its magnetic order, a distortion shifts atoms by up to 0.07 Å, which is averaged out in the structure that is given."]}, "run_times": {"this_property": ["Our DFT code, r²SCAN+rVV10 single point with Bader charges (26 atoms, 60 k-points, spin-polarised): 6.7 min on 16 vCPUs (Intel Xeon)."]}}